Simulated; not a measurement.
{"series": "Cu clusters on monolayer WSe₂", "what_changes": "the number of atoms", "about": "These values are gathered from the members' own records, and the series may have further members that aren't given here. A pair of members is compared in the methods that have both. The methods disagree on it if two put it in opposite orders, each by more than any stated margin, and it's otherwise too close to tell if one is within that margin. Signs are counted likewise. A percentage is null where the mean size is within the margin. Agreement between methods doesn't show that they're right.", "quantities": [{"quantity": "heaped less flat, for the whole cluster (positive if flat is lower), in eV", "methods_and_checks": ["Slab DFT in our DFT code, on the lowest flat and heaped clusters that a search with learned potentials and DFT found. Each semilocal method relaxed those, and any hybrid's or VASP's values are single points. A positive binding is a gain. One that breaks or much stretches a bond of the slab counts as reacted, and is used only where no other was found, or where most clusters react. A cluster is heaped if an atom sits on top of others, or stands over 1.2 Å above one and clearly further from the slab, so an upright one counts. Any other is called flat, and can be tilted, puckered or even three-dimensional. Either may be a saddle. This method missed our own marks against measurements. In r²SCAN+rVV10, dimers' binding on metals had a median error of 47% (0.09 eV; always guessing the measured median gives 34%), too strong in 6 of 14, with the right sign in 10 of 11 changes over 0.1 eV. Lone atoms' binding, nearly all on metals, had a median error of 26% (0.53 eV; always guessing the measured median gives 15%), too strong in 21 of 26, with the right sign in 48 of 62 changes over 0.1 eV. Whether the flat cluster of six is the lower gave the observed wetting in 50 of 59 pairs, and wrongly said 'wets' in 9 and 'does not wet' in 0, while guessing that metals alone are wetted gets 50. No nitride, silica or passivated face was among these. The search can miss a form's lowest cluster, and the slab, its mesh or a sheet's cell can be too small. A search of twice the effort from another seed, on 25 random pairs whose surface mostly stays intact, ended over 0.1 eV lower for 8 of 129 structures and as much higher for 1 (by at most 1.2 eV, or 11% of that one's binding against free atoms). It found 6 forms that the first hadn't, and missed 3. With a denser mesh (and a metal one layer thicker) or a wider sheet, the binding per atom of 12 clusters of four against free atoms moved by at most 0.09 eV (2%). Heaped less flat moved by at most 0.11 eV (10% of its mean size), but for one case whose new search missed the lowest heap, by 2.0 eV."], "members": [{"member": "2 atoms", "r²SCAN+rVV10": -0.14, "PBEsol": -0.11, "rev-vdW-DF2": -0.19, "HSE06+D3(BJ)": -0.09}, {"member": "3 atoms", "note": "Its own record lists doubts.", "r²SCAN+rVV10": -0.24, "PBEsol": -0.35, "rev-vdW-DF2": -0.23}, {"member": "4 atoms", "note": "Its own record lists doubts.", "r²SCAN+rVV10": 0.02, "PBEsol": 0.0, "rev-vdW-DF2": -0.04, "HSE06+D3(BJ)": 0.02}, {"member": "5 atoms", "note": "Its flat form's atoms differ in height by 0.8 Å, so that form isn't a level layer.", "r²SCAN+rVV10": -0.05, "PBEsol": 0.0, "rev-vdW-DF2": -0.01}, {"member": "6 atoms", "r²SCAN+rVV10": -0.21, "PBEsol": -0.24, "rev-vdW-DF2": -0.13, "HSE06+D3(BJ)": -0.14}], "agreement": {"margin": 0.05, "all methods": {"on_each_member's_sign": {"agree": 3, "disagree": 0, "too_close_to_tell": 2}, "on_each_pair's_order": {"agree": 6, "disagree": 1, "too_close_to_tell": 3}}, "PBEsol against r²SCAN+rVV10": {"on_each_member's_sign": {"agree": 3, "disagree": 0, "too_close_to_tell": 2}, "on_each_pair's_order": {"agree": 8, "disagree": 0, "too_close_to_tell": 2}, "mean_difference": -0.016, "mean_absolute_difference_as_percent_of_the_mean_size": 36.4, "mean_absolute_difference_in_changes_between_members_as_percent_of_their_mean_size": 55.9}, "rev-vdW-DF2 against r²SCAN+rVV10": {"on_each_member's_sign": {"agree": 3, "disagree": 0, "too_close_to_tell": 2}, "on_each_pair's_order": {"agree": 6, "disagree": 1, "too_close_to_tell": 3}, "mean_difference": 0.004, "mean_absolute_difference_as_percent_of_the_mean_size": 36.4, "mean_absolute_difference_in_changes_between_members_as_percent_of_their_mean_size": 54.4}, "HSE06+D3(BJ) against r²SCAN+rVV10": {"on_each_member's_sign": {"agree": 2, "disagree": 0, "too_close_to_tell": 1}, "on_each_pair's_order": {"agree": 2, "disagree": 0, "too_close_to_tell": 1}, "mean_difference": 0.04, "mean_absolute_difference_as_percent_of_the_mean_size": 32.4, "mean_absolute_difference_in_changes_between_members_as_percent_of_their_mean_size": 30.4}}}, {"quantity": "binding of the last atom, against a lone adatom, in eV", "methods_and_checks": ["Slab DFT in our DFT code, on the lowest flat and heaped clusters that a search with learned potentials and DFT found. Each semilocal method relaxed those, and any hybrid's or VASP's values are single points. A positive binding is a gain. One that breaks or much stretches a bond of the slab counts as reacted, and is used only where no other was found, or where most clusters react. A cluster is heaped if an atom sits on top of others, or stands over 1.2 Å above one and clearly further from the slab, so an upright one counts. Any other is called flat, and can be tilted, puckered or even three-dimensional. Either may be a saddle. This method missed our own marks against measurements. In r²SCAN+rVV10, dimers' binding on metals had a median error of 47% (0.09 eV; always guessing the measured median gives 34%), too strong in 6 of 14, with the right sign in 10 of 11 changes over 0.1 eV. Lone atoms' binding, nearly all on metals, had a median error of 26% (0.53 eV; always guessing the measured median gives 15%), too strong in 21 of 26, with the right sign in 48 of 62 changes over 0.1 eV. Whether the flat cluster of six is the lower gave the observed wetting in 50 of 59 pairs, and wrongly said 'wets' in 9 and 'does not wet' in 0, while guessing that metals alone are wetted gets 50. No nitride, silica or passivated face was among these. The search can miss a form's lowest cluster, and the slab, its mesh or a sheet's cell can be too small. A search of twice the effort from another seed, on 25 random pairs whose surface mostly stays intact, ended over 0.1 eV lower for 8 of 129 structures and as much higher for 1 (by at most 1.2 eV, or 11% of that one's binding against free atoms). It found 6 forms that the first hadn't, and missed 3. With a denser mesh (and a metal one layer thicker) or a wider sheet, the binding per atom of 12 clusters of four against free atoms moved by at most 0.09 eV (2%). Heaped less flat moved by at most 0.11 eV (10% of its mean size), but for one case whose new search missed the lowest heap, by 2.0 eV."], "members": [{"member": "2 atoms", "r²SCAN+rVV10": 1.06, "PBEsol": 1.05, "rev-vdW-DF2": 1.27, "HSE06+D3(BJ)": 1.07}, {"member": "3 atoms", "note": "Its own record lists doubts.", "r²SCAN+rVV10": 1.11, "PBEsol": 1.05, "rev-vdW-DF2": 1.02}, {"member": "4 atoms", "note": "Its own record lists doubts.", "r²SCAN+rVV10": 1.5, "PBEsol": 1.36, "rev-vdW-DF2": 1.53}, {"member": "5 atoms", "note": "Its flat form's atoms differ in height by 0.8 Å, so that form isn't a level layer.", "r²SCAN+rVV10": 1.62, "PBEsol": 1.53, "rev-vdW-DF2": 1.5}, {"member": "6 atoms", "r²SCAN+rVV10": 2.07, "PBEsol": 2.14, "rev-vdW-DF2": 2.02}], "agreement": {"margin": 0.05, "all methods": {"on_each_member's_sign": {"agree": 5, "disagree": 0}, "on_each_pair's_order": {"agree": 8, "disagree": 0, "too_close_to_tell": 2}}, "PBEsol against r²SCAN+rVV10": {"on_each_member's_sign": {"agree": 5, "disagree": 0}, "on_each_pair's_order": {"agree": 9, "disagree": 0, "too_close_to_tell": 1}, "mean_difference": -0.046, "mean_absolute_difference_as_percent_of_the_mean_size": 5.0, "mean_absolute_difference_in_changes_between_members_as_percent_of_their_mean_size": 19.8}, "rev-vdW-DF2 against r²SCAN+rVV10": {"on_each_member's_sign": {"agree": 5, "disagree": 0}, "on_each_pair's_order": {"agree": 8, "disagree": 0, "too_close_to_tell": 2}, "mean_difference": -0.004, "mean_absolute_difference_as_percent_of_the_mean_size": 6.8, "mean_absolute_difference_in_changes_between_members_as_percent_of_their_mean_size": 30.8}}}, {"quantity": "energy per atom over the bulk metal, in eV", "methods_and_checks": ["Slab DFT in our DFT code, on the lowest flat and heaped clusters that a search with learned potentials and DFT found. Each semilocal method relaxed those, and any hybrid's or VASP's values are single points. A positive binding is a gain. One that breaks or much stretches a bond of the slab counts as reacted, and is used only where no other was found, or where most clusters react. A cluster is heaped if an atom sits on top of others, or stands over 1.2 Å above one and clearly further from the slab, so an upright one counts. Any other is called flat, and can be tilted, puckered or even three-dimensional. Either may be a saddle. This method missed our own marks against measurements. In r²SCAN+rVV10, dimers' binding on metals had a median error of 47% (0.09 eV; always guessing the measured median gives 34%), too strong in 6 of 14, with the right sign in 10 of 11 changes over 0.1 eV. Lone atoms' binding, nearly all on metals, had a median error of 26% (0.53 eV; always guessing the measured median gives 15%), too strong in 21 of 26, with the right sign in 48 of 62 changes over 0.1 eV. Whether the flat cluster of six is the lower gave the observed wetting in 50 of 59 pairs, and wrongly said 'wets' in 9 and 'does not wet' in 0, while guessing that metals alone are wetted gets 50. No nitride, silica or passivated face was among these. The search can miss a form's lowest cluster, and the slab, its mesh or a sheet's cell can be too small. A search of twice the effort from another seed, on 25 random pairs whose surface mostly stays intact, ended over 0.1 eV lower for 8 of 129 structures and as much higher for 1 (by at most 1.2 eV, or 11% of that one's binding against free atoms). It found 6 forms that the first hadn't, and missed 3. With a denser mesh (and a metal one layer thicker) or a wider sheet, the binding per atom of 12 clusters of four against free atoms moved by at most 0.09 eV (2%). Heaped less flat moved by at most 0.11 eV (10% of its mean size), but for one case whose new search missed the lowest heap, by 2.0 eV."], "members": [{"member": "2 atoms", "r²SCAN+rVV10": 2.29, "PBEsol": 2.17, "rev-vdW-DF2": 1.95}, {"member": "3 atoms", "note": "Its own record lists doubts.", "r²SCAN+rVV10": 2.09, "PBEsol": 1.99, "rev-vdW-DF2": 1.83}, {"member": "4 atoms", "note": "Its own record lists doubts.", "r²SCAN+rVV10": 1.9, "PBEsol": 1.83, "rev-vdW-DF2": 1.63}, {"member": "5 atoms", "note": "Its flat form's atoms differ in height by 0.8 Å, so that form isn't a level layer.", "r²SCAN+rVV10": 1.76, "PBEsol": 1.7, "rev-vdW-DF2": 1.53}, {"member": "6 atoms", "r²SCAN+rVV10": 1.59, "PBEsol": 1.51, "rev-vdW-DF2": 1.37}], "agreement": {"margin": 0.04, "all methods": {"on_each_member's_sign": {"agree": 5, "disagree": 0}, "on_each_pair's_order": {"agree": 10, "disagree": 0}}, "PBEsol against r²SCAN+rVV10": {"on_each_member's_sign": {"agree": 5, "disagree": 0}, "on_each_pair's_order": {"agree": 10, "disagree": 0}, "mean_difference": -0.086, "mean_absolute_difference_as_percent_of_the_mean_size": 4.5, "mean_absolute_difference_in_changes_between_members_as_percent_of_their_mean_size": 8.7}, "rev-vdW-DF2 against r²SCAN+rVV10": {"on_each_member's_sign": {"agree": 5, "disagree": 0}, "on_each_pair's_order": {"agree": 10, "disagree": 0}, "mean_difference": -0.264, "mean_absolute_difference_as_percent_of_the_mean_size": 13.7, "mean_absolute_difference_in_changes_between_members_as_percent_of_their_mean_size": 16.2}}}]}